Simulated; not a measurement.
{"property": "how strain changes a point defect's energies", "host": "β-Si3N4", "formula": "Si3N4", "defect": "Cr on a site of Si", "symbol": "Cr_Si", "method": "Plane-wave PAW DFT, in a supercell of 168 sites with one k-point away from Γ, Gaussian smearing of 0.01 eV and no symmetry, at 0 K and without vibrations, dispersion or spin–orbit coupling. Each charge starts from its own lowest site, structure and spin, which a search of many sites, rebonded shapes and random moves had found in r²SCAN and HSE06, without strain. HSE06 relaxed the atoms to 0.005 eV/Å without strain, and to 0.01 at each strain of the series. DD-r²SCAN and r²SCAN each moved the atoms again, without strain. Each method has its own lattice and elastic constants, and its cutoff's middle is 510 eV in HSE06, 570 eV in DD-r²SCAN and 570 eV in r²SCAN. DD-r²SCAN is a dielectric-dependent global hybrid on r²SCAN, whose 24.8% of exact exchange is the inverse of r²SCAN's optical permittivity. Each relaxed cell was searched for lower electronic states, with an open shell's net spin held. A strained one starts from the unstrained structure and magnetic order, so another form may come lower under strain. Dipoles come from the stress less the perfect supercell's, averaged over the defect's own symmetry. Charged formation energies have Kumagai and Oba's correction, with r²SCAN's static permittivity and its slope in the strain. Their dipoles take the band edge's own slope, in place of the program's estimated offset.", "known_error": "Against measurements, and as a share of their mean size, HSE06 missed the volumes of 12 dopants in Si, Ge, GaAs and diamond by 20% on average, the pressure shifts of 16 levels in Si, Ge, GaAs and InP by 19%, and the traceless dipoles of 6 defects in Si and diamond by 26%, with every clear sign right. Most of those levels' shifts are largely the band's own. No other host was checked, and so no oxide or nitride.", "definitions": "Strain and stress are positive in tension. The conventional cell's a lies along x and its b in the plane of x and y, and tensors are listed as xx, yy, zz, yz, xz and xy. The elastic dipole is minus the formation energy's slope in the strain, with the atoms' chemical potentials fixed. The relaxation volume is that energy's slope in the pressure, where 1 Å³ is 6.24 meV/GPa. It's the crystal's change of volume at a fixed number of sites. An atom's listed neighbours are only its nearest, and may leave out bonds that are over about a tenth longer. A charged defect's values depend on where its electrons go, and have the Fermi level tied to the valence band's top unless they name the conduction band. Where a strain splits either edge, dipoles and slopes take its mean, while the series takes the highest valence state and the lowest conduction one. Under biaxial strain the crystal is a film on the named plane with a free face, and under uniaxial stress a bar along the named direction with free sides, both by linear elasticity. Slopes are for the printed orientation under each equivalent plane or direction. The series takes at each sign the one that lowers the energy most, as if the defect could turn. Each charge is oriented and turned by itself, so the difference of two charges' printed slopes needn't be a level's. The values hold only for the printed form and its copies under the host's symmetry. Any form on an unlike site or along an unlike bond wasn't strained, though it can lie close in energy and have slopes of the other sign.", "notes": ["By the search it can also take the charge +1, at which it wasn't strained.", "All the methods share a supercell and k-point that needn't have the host's symmetry. Where an unpaired electron has nearly equal orbitals to choose from, that can pick one or turn the dipole."], "host_crystal": {"space_group": "P6_3/m", "a_b_c_Å": {"HSE06": [7.598, 7.598, 2.903], "DD-r²SCAN": [7.566, 7.566, 2.892], "r²SCAN": [7.605, 7.605, 2.906]}, "volume_per_atom_Å3": {"HSE06": 10.36, "DD-r²SCAN": 10.24, "r²SCAN": 10.4}, "bulk_modulus_GPa": {"HSE06": 257, "DD-r²SCAN": 269, "r²SCAN": 254}, "elastic_constants_in_HSE06_GPa": {"C11": 439, "C12": 199, "C13": 116, "C33": 571, "C44": 109, "C66": 120}, "band_gap_eV": {"HSE06": 5.78, "DD-r²SCAN": 7.01, "r²SCAN": 4.99}, "gap_under_pressure_meV_per_GPa": {"HSE06": 13.8, "DD-r²SCAN": 14.1, "r²SCAN": 14.4}, "dipole_to_add_per_unit_charge_for_the_conduction_band_in_HSE06_eV": [-4.3, -4.3, 21.1, 0.0, 0.0, 0.0]}, "states": [{"charge": 0, "net_spin_μB": 2, "structure_in_HSE06": {"point_group_within_0.04_Å": "m", "in_words": "One Cr has 4 N at 1.79 to 1.84 Å, and lies on a site of Si, which in the perfect crystal has 4 neighbours at a mean 1.73 Å. The largest moments, in μB, are 1.82 on Cr.", "nearest_atoms_Å": ["Cr 0.00 0.00 0.00", "N 0.27 1.77 0.00", "N 1.67 -0.76 0.00", "N -0.80 -0.58 1.55", "N -0.80 -0.58 -1.55"]}, "Bader_charges_and_volumes_in_HSE06": "Cr +1.86 e and 8.0 Å³; the perfect host's N -2.39 e and 15.7 Å³; the perfect host's Si +3.19 e and 3.2 Å³", "elastic_dipole_eV": {"HSE06": [5.8, 7.0, 9.4, 0.0, 0.0, 1.5], "DD-r²SCAN": [6.1, 7.3, 9.9, 0.0, 0.0, 1.6], "r²SCAN": [5.9, 7.3, 9.7, 0.0, 0.0, 1.6]}, "relaxation_volume_Å3": {"HSE06": 4.6, "DD-r²SCAN": 4.6, "r²SCAN": 4.8}, "slopes_of_the_formation_energy": {"meV_per_%_of_biaxial_strain": {"(0 0 1)": {"HSE06": -89, "DD-r²SCAN": -95, "r²SCAN": -93}}, "meV_per_%_of_strain_under_uniaxial_stress": {"[1 0 0]": {"HSE06": -17, "DD-r²SCAN": -19, "r²SCAN": -17}, "[1 1 0]": {"HSE06": -48, "DD-r²SCAN": -51, "r²SCAN": -51}, "[0 1 0]": {"HSE06": -11, "DD-r²SCAN": -12, "r²SCAN": -12}}}}, {"charge": -1, "net_spin_μB": 3, "structure_in_HSE06": {"point_group_within_0.04_Å": "m", "in_words": "One Cr has 4 N at 1.89 to 1.91 Å, and lies on a site of Si, which in the perfect crystal has 4 neighbours at a mean 1.73 Å. The largest moments, in μB, are 2.60 on Cr.", "nearest_atoms_Å": ["Cr 0.00 0.00 0.00", "N 0.33 1.86 0.00", "N 1.74 -0.73 0.00", "N -0.79 -0.50 1.67", "N -0.79 -0.50 -1.67"]}, "Bader_charges_and_volumes_in_HSE06": "Cr +1.70 e and 8.9 Å³", "elastic_dipole_eV": {"HSE06": [8.7, 9.3, 19.1, 0.0, 0.0, 1.7], "DD-r²SCAN": [9.2, 9.6, 20.5, 0.0, 0.0, 1.9], "r²SCAN": [8.5, 9.2, 18.9, 0.0, 0.0, 1.8]}, "relaxation_volume_Å3": {"HSE06": 7.6, "DD-r²SCAN": 7.6, "r²SCAN": 7.6}, "relaxation_volume_with_the_Fermi_level_at_the_conduction_band_Å3": {"HSE06": 5.4, "DD-r²SCAN": 5.4, "r²SCAN": 5.3}, "slopes_of_the_formation_energy": {"meV_per_%_of_biaxial_strain": {"(0 0 1)": {"HSE06": -103, "DD-r²SCAN": -106, "r²SCAN": -102}}, "meV_per_%_of_strain_under_uniaxial_stress": {"[1 0 0]": {"HSE06": -25, "DD-r²SCAN": -28, "r²SCAN": -25}, "[1 1 0]": {"HSE06": -53, "DD-r²SCAN": -56, "r²SCAN": -54}, "[0 1 0]": {"HSE06": -11, "DD-r²SCAN": -8, "r²SCAN": -10}}}}, {"charge": -2, "net_spin_μB": 4, "structure_in_HSE06": {"point_group_within_0.04_Å": "m", "in_words": "One Cr has 4 N at 1.94 to 2.00 Å, and lies on a site of Si, which in the perfect crystal has 4 neighbours at a mean 1.73 Å. The largest moments, in μB, are 3.36 on Cr.", "nearest_atoms_Å": ["Cr 0.00 0.00 0.00", "N 1.51 -1.22 0.00", "N -1.53 -1.21 0.00", "N 0.01 1.06 -1.69", "N 0.01 1.06 1.69"]}, "Bader_charges_and_volumes_in_HSE06": "Cr +1.39 e and 10.3 Å³", "elastic_dipole_eV": {"HSE06": [12.6, 21.3, 21.2, 0.0, 0.0, -0.1], "DD-r²SCAN": [13.5, 22.4, 23.0, 0.0, 0.0, 0.0], "r²SCAN": [12.7, 20.7, 20.8, 0.0, 0.0, 0.2]}, "relaxation_volume_Å3": {"HSE06": 11.4, "DD-r²SCAN": 11.6, "r²SCAN": 11.4}, "relaxation_volume_with_the_Fermi_level_at_the_conduction_band_Å3": {"HSE06": 7.0, "DD-r²SCAN": 7.1, "r²SCAN": 6.7}, "slopes_of_the_formation_energy": {"meV_per_%_of_biaxial_strain": {"(0 0 1)": {"HSE06": -253, "DD-r²SCAN": -266, "r²SCAN": -252}}, "meV_per_%_of_strain_under_uniaxial_stress": {"[1 0 0]": {"HSE06": -11, "DD-r²SCAN": -13, "r²SCAN": -16}, "[1 1 0]": {"HSE06": -102, "DD-r²SCAN": -108, "r²SCAN": -104}, "[0 1 0]": {"HSE06": -105, "DD-r²SCAN": -108, "r²SCAN": -99}}}}], "levels": [{"transition": "(0/-1)", "above_the_valence_band_eV": {"HSE06": 2.57, "DD-r²SCAN": 2.92, "r²SCAN": 2.28}, "growth_of_its_distance_from_the_valence_band_meV_per_GPa": {"HSE06": 19, "DD-r²SCAN": 19, "r²SCAN": 17}, "growth_of_its_distance_from_the_conduction_band_meV_per_GPa": {"HSE06": -5, "DD-r²SCAN": -5, "r²SCAN": -3}}, {"transition": "(-1/-2)", "above_the_valence_band_eV": {"HSE06": 4.18, "DD-r²SCAN": 4.77, "r²SCAN": 3.77}, "growth_of_its_distance_from_the_valence_band_meV_per_GPa": {"HSE06": 24, "DD-r²SCAN": 25, "r²SCAN": 24}, "growth_of_its_distance_from_the_conduction_band_meV_per_GPa": {"HSE06": -10, "DD-r²SCAN": -11, "r²SCAN": -9}}], "agreement_of_the_methods": "Each of the defect's volumes and slopes has 3 methods. Of the 21 that aren't close to zero, they agree on every sign, and their range is a median 6% of the largest size. They agree on the order of the charges' volumes.", "series_in_HSE06": {"hydrostatic_pressure": {"volume_change_%": [-1.5, 0.0, 1.5], "pressure_GPa": [3.96, 0.0, -3.74], "band_gap_eV": [5.837, 5.784, 5.731], "charge_0": {"change_in_formation_energy_meV": [110, 0, -109], "mean_distance_from_Cr_to_its_4_nearest_N_Å": [1.815, 1.823, 1.832]}, "charge_-1": {"change_in_formation_energy_meV": [183, 0, -182], "mean_distance_from_Cr_to_its_4_nearest_N_Å": [1.89, 1.899, 1.908]}, "charge_-2": {"change_in_formation_energy_meV": [274, 0, -275], "mean_distance_from_Cr_to_its_4_nearest_N_Å": [1.96, 1.971, 1.983]}, "(0/-1)_above_the_valence_band_eV": [2.644, 2.572, 2.499], "(-1/-2)_above_the_valence_band_eV": [4.273, 4.182, 4.089]}, "biaxial_strain_on_(0 0 1)": {"strain_%": [-2.0, -1.0, 0.0, 1.0, 2.0], "stress_GPa": [-12.24, -6.02, 0.0, 5.8, 11.34], "volume_change_per_unit_strain": 1.59, "band_gap_eV": [5.433, 5.61, 5.784, 5.918, 5.763], "rise_of_the_valence_top_beyond_its_mean_slope_meV": [2, 1, 0, 1, 4], "charge_0": {"change_in_formation_energy_meV": [150, 82, 0, -94, -198], "mean_distance_from_Cr_to_its_4_nearest_N_Å": [1.809, 1.816, 1.823, 1.831, 1.839]}, "charge_-1": {"change_in_formation_energy_meV": [167, 94, 0, -112, -241], "mean_distance_from_Cr_to_its_4_nearest_N_Å": [1.883, 1.89, 1.899, 1.908, 1.917]}, "charge_-2": {"change_in_formation_energy_meV": [452, 241, 0, -265, -553], "mean_distance_from_Cr_to_its_4_nearest_N_Å": [1.95, 1.96, 1.971, 1.983, 1.994]}, "(0/-1)_above_the_valence_band_eV": [2.589, 2.583, 2.572, 2.554, 2.528], "(-1/-2)_above_the_valence_band_eV": [4.467, 4.329, 4.182, 4.03, 3.871]}, "uniaxial_stress_along_[1 0 0]_unless_another_is_named": {"strain_%": [-1.0, 0.0, 1.0], "stress_GPa": [-3.38, 0.0, 3.43], "volume_change_per_unit_strain": 0.46, "band_gap_eV": [5.732, 5.784, 5.831], "charge_0": {"direction": ["[0 1 0]", null, "[1 1 0]"], "change_in_formation_energy_meV": [8, 0, -50], "mean_distance_from_Cr_to_its_4_nearest_N_Å": [1.822, 1.823, 1.827]}, "charge_-1": {"direction": ["[0 1 0]", null, "[1 1 0]"], "change_in_formation_energy_meV": [5, 0, -58], "mean_distance_from_Cr_to_its_4_nearest_N_Å": [1.898, 1.899, 1.903]}, "charge_-2": {"direction": ["[1 0 0]", null, "[0 1 0]"], "change_in_formation_energy_meV": [0, 0, -120], "mean_distance_from_Cr_to_its_4_nearest_N_Å": [1.97, 1.971, 1.978]}, "(0/-1)_above_the_valence_band_eV": [2.568, 2.572, 2.564], "(-1/-2)_above_the_valence_band_eV": [4.177, 4.182, 4.12]}}, "run_times": ["HSE06 relaxation and search for lower states of the perfect supercell, in the DFT code (168 atoms): 25 s on one H200.", "HSE06 relaxation and search for lower states, in the DFT code, 3 runs (168 atoms): 24 to 31 s each on one H200.", "HSE06 relaxations and searches for lower states under strain of the perfect supercell, in the DFT code, 4 runs (168 atoms): 36 to 72 s each on one H200.", "HSE06 relaxations and searches for lower states under strain of the perfect supercell, in the DFT code (168 atoms): 38 s on one H100.", "HSE06 relaxations and searches for lower states under strain, in the DFT code, 3 runs (168 atoms): 137 to 255 s each on one H200.", "DD-r²SCAN relaxation and search for lower states of the perfect supercell, in the DFT code (168 atoms): 33 s on one H100.", "DD-r²SCAN relaxation and search for lower states, in the DFT code, 3 runs (168 atoms): 34 to 49 s each on one H200.", "r²SCAN relaxation and search for lower states of the perfect supercell, in the DFT code (168 atoms): 95 s on 8 vCPUs (AMD EPYC).", "r²SCAN relaxation and search for lower states, in the DFT code, 3 runs (168 atoms): 125 to 229 s each on 8 vCPUs (AMD EPYC)."]}